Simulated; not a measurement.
{"subject": "Segregation of P to the (10-11)[1-210] symmetric tilt boundary of Ru (hcp)", "series": ["Guests at the (10-11)[1-210] symmetric tilt boundary of Ru (hcp), in which the guest changes", "P at the grain boundaries of Ru (hcp), in which the boundary changes", "P at the (10-11)[1-210] symmetric tilt boundary of hcp metals, in which the host changes"], "method": "Plane-wave PAW r²SCAN, at a cutoff of 450 eV, with no spin–orbit coupling, zero-point energy or entropy. The periodic cell has 140 sites and one guest for every 0.66 nm² of the boundary, 8.3 Å from its images. Its size is fixed, and its second boundary, whose atoms are held, is 14.4 Å away. The learned potential PET-MAD proposed forms at the boundary from 47 starts. r²SCAN relaxed 5 of those forms, mostly the likeliest to be lowest. The perfect crystal, in a cell of 96 sites, was searched likewise. The starts had the guest both on sites and in holes, and an atom that it replaces goes to the perfect crystal. A guest beside a vacancy wasn't tried, and a large one may lie lower there. Relaxations ran to 0.015 eV/Å, looser than the program's default, on 6 k-points with a Gaussian smearing of 0.25 eV. Each energy is a single point on 29 k-points, at a smearing of 0.15 eV, with a search for lower electronic states, extrapolated to no smearing. In those the program solves a few k-points and interpolates to the rest, which isn't its default, and the search's trials take a coarser mesh. The other cells' meshes are about as dense. The other methods are such single points on r²SCAN's lowest structures, scaled to their own volume of Ru: PBEsol (360 eV, lengths × 0.9954) and RPBE (360 eV, lengths × 1.0116). Neighbours are an element's atoms up to 1.25 times as far as its nearest. A segregation energy is a form's energy less that of the guest's lowest form in the perfect crystal, so a negative one means that the boundary binds it. Whether the guest would dissolve or precipitate isn't tested.", "known_errors": "In our tests on 14 cases in metals, twice the area moved the lowest segregation energy by 0.04 eV on average (6% of the mean size, and at most 0.20 eV), and the change in the work of separation by 0.05 eV on average (5% of the mean size, and at most 0.39 eV). Harder searches on other potentials found a form over 0.05 eV lower, in the bulk or at the boundary, in none of 40 random cases, and on the faces in 1 of 40.", "lab_check": "This sort missed its lab check, of segregation energies in metals. Differences between guests' enthalpies in one metal were off by 0.43 eV, or 139% of their measured size. The median of three of our higher-energy boundaries stood for a polycrystal. Ours is the lowest site's energy at 0 K, while a measurement is made hot, and averages over many sites.", "clean_boundary": {"method": "r²SCAN", "crystal": "hcp", "disorientation_deg": 57.59, "energy_J_m2": 0.591, "excess_volume_A": 0.06, "work_of_separation_J_m2": 5.73, "roomiest_hole_radius_A": 1.89, "roomiest_hole_radius_in_the_bulk_A": 1.89, "repeat_in_coincidence_cells": 1, "found_by": "A search of 1,969 trials on interatomic potentials, ranked by the learned PET-MAD, varied the grains' slide, the boundary's number of atoms and its repeat, at the crystal's composition. r²SCAN relaxed the lowest candidates, and this is the lowest of those that ended soundly, or the simplest that ties with it."}, "in_the_perfect_crystal": [{"form": "in place of Ru", "r²SCAN": {"site_without_the_guest": {"neighbours": "12 Ru at a mean 2.67 Å", "Voronoi_volume_A3": 13.5}, "guest_to_neighbours_A": {"Ru": [2.63, 2.63, 2.63, 2.63, 2.64, 2.64, 2.71, 2.71, 2.72, 2.72, 2.73, 2.73]}, "guest_Voronoi_volume_A3": 13.5, "largest_move_of_the_host_A": 0.02, "guest_Bader_charge_e": -0.37}}], "at_the_boundary": [{"form": "in place of Ru, on the plane (the tightest site)", "such_places_per_nm2": 7.6, "r²SCAN": {"site_without_the_guest": {"neighbours": "11 Ru at a mean 2.61 Å", "Voronoi_volume_A3": 13.0}, "guest_to_neighbours_A": {"Ru": [2.46, 2.46, 2.57, 2.59, 2.59, 2.59, 2.59, 2.66, 2.66, 2.71, 2.71]}, "guest_Voronoi_volume_A3": 12.8, "largest_move_of_the_host_A": 0.11, "guest_Bader_charge_e": -0.37, "segregation_energy_eV": -1.13}}, {"form": "in place of Ru, 2.3 Å from the plane", "such_places_per_nm2": 15.21, "r²SCAN": {"site_without_the_guest": {"neighbours": "12 Ru at a mean 2.69 Å", "Voronoi_volume_A3": 13.7}, "guest_to_neighbours_A": {"Ru": [2.47, 2.53, 2.54, 2.54, 2.54, 2.61, 2.73, 2.73, 2.75, 2.75]}, "guest_Voronoi_volume_A3": 13.6, "largest_move_of_the_host_A": 0.2, "guest_Bader_charge_e": -0.34, "segregation_energy_eV": -0.39}}, {"form": "in place of Ru, 1.9 Å from the plane", "such_places_per_nm2": 15.21, "r²SCAN": {"site_without_the_guest": {"neighbours": "12 Ru at a mean 2.68 Å", "Voronoi_volume_A3": 13.6}, "guest_to_neighbours_A": {"Ru": [2.46, 2.58, 2.6, 2.6, 2.65, 2.65, 2.71, 2.72, 2.75, 2.75, 2.83, 2.83]}, "guest_Voronoi_volume_A3": 13.5, "largest_move_of_the_host_A": 0.1, "guest_Bader_charge_e": -0.36, "segregation_energy_eV": -0.14}}, {"form": "in place of Ru, 0.6 Å from the plane (the roomiest site)", "such_places_per_nm2": 7.6, "r²SCAN": {"site_without_the_guest": {"neighbours": "13 Ru at a mean 2.75 Å", "Voronoi_volume_A3": 14.1}, "guest_off_that_site_A": 0.6, "guest_to_neighbours_A": {"Ru": [2.46, 2.46, 2.47, 2.47, 2.52, 2.52, 2.75, 2.81, 2.81]}, "guest_Voronoi_volume_A3": 14.1, "largest_move_of_the_host_A": 0.08, "guest_Bader_charge_e": -0.31, "segregation_energy_eV": 0.11}}, {"form": "interstitial, 1.3 Å from the plane", "such_places_per_nm2": 15.21, "r²SCAN": {"nearest_site_of_the_clean_cell_A": 1.34, "guest_to_neighbours_A": {"Ru": [2.08, 2.19, 2.19, 2.22, 2.22]}, "guest_Voronoi_volume_A3": 11.0, "largest_move_of_the_host_A": 0.74, "guest_Bader_charge_e": 0.13, "segregation_energy_eV": 0.84}}], "lowest_form": {"segregation_energy_eV": {"r²SCAN": -1.13, "PBEsol": -1.13, "RPBE": -1.05}, "agreement": "The methods agree on the sign. In r²SCAN, PBEsol and RPBE the boundary binds the guest. They span 0.08 eV, or 7% of the largest."}, "cohesion": {"method": "The cell is parted at the weakest cut that was found for the clean boundary (others may be as weak) by 13 Å of vacuum, with a dipole correction, and relaxed. The change in the work of separation is the guest's energy on the faces less that in its lowest form at the boundary (Rice and Wang's measure), so a positive one strengthens it and a negative one embrittles it. This is ideal brittle parting, with no plasticity, and it matters only as far as the guest gathers there. r²SCAN relaxed 2 of the potential's forms on the faces.", "lab_check": "This sort passed its lab check, of the sign of a guest's effect on cohesion in metals. Most of those measurements are loose, and the size of the change is unchecked.", "with_the_guest_in_its_lowest_form_on_or_just_under_either_face": {"form": "added, 1.2 Å beyond the outermost plane of a face", "r²SCAN": {"guest_to_neighbours_A": {"Ru": [2.34, 2.34, 2.36, 2.36]}, "largest_move_of_the_host_A": 0.08, "guest_Bader_charge_e": -0.28, "change_in_work_function_eV": 0.1, "segregation_energy_eV": -3.35}, "change_in_work_of_separation_eV_per_guest": {"r²SCAN": -2.22, "PBEsol": -2.02, "RPBE": -2.08}, "at_this_coverage": {"r²SCAN": {"J_m2": -0.54, "percent_of_the_clean_work": -9.4}}, "agreement": "The methods agree on the sign. In r²SCAN, PBEsol and RPBE it lowers the work of separation of the boundary. They span 0.20 eV, or 9% of the largest."}, "with_the_guest_left_where_that_cut_finds_it": {"form": "in place of Ru, in the outermost plane of a face", "r²SCAN": {"site_without_the_guest": {"neighbours": "8 Ru at a mean 2.63 Å"}, "guest_to_neighbours_A": {"Ru": [2.45, 2.57, 2.57, 2.58, 2.58, 2.61, 2.69, 2.69]}, "largest_move_of_the_host_A": 0.06, "guest_Bader_charge_e": -0.44, "change_in_work_function_eV": -0.07, "segregation_energy_eV": -2.39}, "change_in_work_of_separation_eV_per_guest": {"r²SCAN": -1.26, "PBEsol": -1.19, "RPBE": -1.16}, "at_this_coverage": {"r²SCAN": {"J_m2": -0.31, "percent_of_the_clean_work": -5.4}}, "agreement": "The methods agree on the sign. In r²SCAN, PBEsol and RPBE it lowers the work of this parting, which isn't the easiest. They span 0.10 eV, or 8% of the largest."}}, "structure": {"about": "The lowest form at the boundary, relaxed in r²SCAN, in Å, from the guest outwards. The boundary is normal to z.", "cell": [[6.76, -4.863, 0.0], [6.76, 4.863, 0.0], [0.0, 0.0, 28.861]], "atoms": "P 0.00 0.00 0.00; Ru 0.00 1.15 2.17; Ru 0.00 1.15 -2.17; Ru 0.00 -2.57 0.00; Ru 1.38 -1.12 1.89; Ru 1.38 -1.12 -1.89; Ru -1.38 -1.12 1.89; Ru -1.38 -1.12 -1.89; Ru 1.32 2.31 0.00; Ru -1.32 2.31 0.00; Ru 2.71 0.07 0.00; Ru -2.71 0.07 0.00; Ru 2.70 -2.54 0.00; Ru -2.70 -2.54 0.00; Ru -2.71 1.16 2.28; Ru 2.71 1.16 2.28; Ru -2.71 1.16 -2.28; Ru 2.71 1.16 -2.28; Ru 0.00 3.73 1.86; Ru 0.00 3.73 -1.86; Ru 1.35 0.04 4.28; Ru -1.35 0.04 4.28; Ru 1.35 0.04 -4.28; Ru -1.35 0.04 -4.28; Ru 0.00 -2.21 3.96; Ru 0.00 -2.21 -3.96; Ru 1.35 -3.70 2.26; Ru -1.35 -3.70 2.26; Ru -1.35 -3.70 -2.27; Ru 1.35 -3.70 -2.27; Ru 4.06 -1.11 1.89; Ru 4.06 -1.11 -1.90; Ru -4.06 -1.11 1.89; Ru -4.06 -1.11 -1.90; Ru -1.35 2.65 3.96; Ru 1.35 2.65 3.96; Ru 1.34 2.65 -3.96; Ru -1.35 2.65 -3.96; Ru 2.69 -2.20 3.95; Ru -2.69 -2.20 3.95; Ru 2.69 -2.20 -3.95; Ru -2.69 -2.20 -3.95; Ru 5.39 0.06 0.00; Ru -5.39 0.06 0.00; Ru -4.06 0.04 4.29; Ru 4.06 0.04 4.29; Ru -4.06 0.04 -4.29; Ru 4.06 0.04 -4.29; Ru 0.00 1.53 6.00; Ru 0.00 1.53 -6.00; Ru 0.00 -1.09 6.36; Ru 0.00 -1.09 -6.36; Ru 0.00 -4.83 4.29; Ru 0.00 -4.83 -4.29; Ru -2.70 1.53 6.01; Ru 2.70 1.53 6.01; Ru 2.70 1.53 -6.01; Ru -2.70 1.53 -6.01; Ru -2.70 -1.09 6.35; Ru 2.70 -1.09 6.35; Ru -2.70 -1.09 -6.35; Ru 2.70 -1.09 -6.35; Ru 1.35 -3.34 6.01; Ru -1.35 -3.34 6.01; Ru -1.35 -3.34 -6.01; Ru 1.35 -3.34 -6.01; Ru -1.35 3.77 6.35; Ru 1.35 3.77 6.35; Ru -1.35 3.77 -6.36; Ru 1.35 3.77 -6.36; Ru -1.35 0.40 8.06; Ru 1.35 0.40 8.06; Ru -1.35 0.40 -8.06; Ru 1.35 0.40 -8.06; Ru -1.35 -2.22 8.41; Ru 1.35 -2.22 8.41; Ru -1.35 -2.22 -8.41; Ru 1.35 -2.22 -8.41; Ru 0.00 2.64 8.41; Ru 0.00 2.64 -8.41; Ru -4.06 0.40 8.06; Ru 4.06 0.40 8.06; Ru 4.06 0.40 -8.06; Ru -4.06 0.40 -8.06; Ru 0.00 -4.46 8.06; Ru 0.00 -4.46 -8.06; Ru -2.70 2.64 8.40; Ru 2.71 2.64 8.40; Ru -2.70 2.64 -8.41; Ru 2.71 2.64 -8.40; Ru 0.00 -0.73 10.13; Ru 0.00 -0.73 -10.13; Ru -2.70 -0.73 10.13; Ru 2.71 -0.73 10.13; Ru -2.70 -0.73 -10.13; Ru 2.70 -0.73 -10.13; Ru -1.35 1.51 10.45; Ru 1.35 1.51 10.45; Ru -1.35 1.51 -10.45; Ru 1.35 1.51 -10.45; Ru 0.00 -3.35 10.45; Ru 0.00 -3.35 -10.45; Ru -4.05 1.51 10.45; Ru -4.05 1.51 -10.45; Ru 4.06 1.51 10.45; Ru 4.06 1.51 -10.45; Ru -5.41 -0.73 10.13; Ru -5.41 -0.73 -10.13; Ru 5.41 -0.73 10.13; Ru 5.41 -0.73 -10.13; Ru -1.35 -1.86 12.15; Ru 1.35 -1.86 12.15; Ru -1.35 -1.86 -12.15; Ru 1.35 -1.86 -12.15; Ru 0.00 3.01 12.15; Ru 0.00 3.01 -12.15; Ru 0.00 0.43 12.55; Ru 0.00 0.43 -12.55; Ru -2.70 0.43 12.55; Ru -2.70 0.43 -12.55; Ru 2.71 0.43 12.55; Ru 2.71 0.43 -12.55; Ru -4.05 -1.86 12.15; Ru -4.06 -1.86 -12.15; Ru 4.06 -1.86 12.15; Ru 4.06 -1.86 -12.15; Ru -5.41 0.43 12.55; Ru -5.41 0.43 -12.55; Ru 5.41 0.43 12.55; Ru 5.41 0.43 -12.55; Ru -1.35 -0.77 14.43; Ru 1.35 -0.77 14.43; Ru -1.35 1.86 14.43; Ru 1.35 1.86 14.43; Ru 0.00 -3.01 14.43; Ru 0.00 4.10 14.43; Ru -4.05 -0.77 14.43; Ru 4.06 -0.77 14.43; Ru -4.05 1.86 14.43; Ru 4.06 1.86 14.43"}, "run_times": ["relaxations with the learned potential PET-MAD, which propose the guest's sites, 3 runs (96 to 140 atoms): 162 to 233 s each on 16 vCPUs (AMD EPYC).", "r²SCAN relaxation, 11 runs (96 to 141 atoms): 79 to 903 s each on 8 vCPUs (AMD EPYC).", "r²SCAN single point, with a search for lower electronic states, in the DFT code, 2 runs (96 atoms): 659 to 805 s each on 8 vCPUs (AMD EPYC).", "PBEsol stresses of the perfect crystal, for its lattice, in the DFT code (2 atoms): 13 s on 16 vCPUs (AMD EPYC).", "PBEsol single point, with a search for lower electronic states, in the DFT code, 2 runs (96 atoms): 295 to 418 s each on 8 vCPUs (AMD EPYC).", "RPBE stresses of the perfect crystal, for its lattice, in the DFT code (2 atoms): 13 s on 16 vCPUs (AMD EPYC).", "RPBE single point, with a search for lower electronic states, in the DFT code, 2 runs (96 atoms): 255 to 379 s each on 8 vCPUs (AMD EPYC).", "r²SCAN single point, with a search for lower electronic states, in the DFT code, 2 runs (140 atoms): 46 to 84 s each on one H100.", "r²SCAN single point, with a search for lower electronic states, in the DFT code, 7 runs (140 to 141 atoms): 46 to 77 s each on one H200.", "PBEsol single point, with a search for lower electronic states, in the DFT code, 3 runs (140 atoms): 20 to 44 s each on one H200.", "RPBE single point, with a search for lower electronic states, in the DFT code, 4 runs (140 to 141 atoms): 24 to 36 s each on one H200.", "r²SCAN relaxation (140 atoms): 17 s on one H100.", "r²SCAN relaxation, 3 runs (140 to 141 atoms): 15 to 25 s each on one H200.", "PBEsol single point, with a search for lower electronic states, in the DFT code, 2 runs (140 to 141 atoms): 36 to 38 s each on one H100.", "RPBE single point, with a search for lower electronic states, in the DFT code (140 atoms): 36 s on one H100."]}